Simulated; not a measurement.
{"property": "how strain changes a point defect's energies", "host": "orthorhombic Si2N2O", "formula": "Si2N2O", "defect": "O on a site of N paired with a vacancy of Si", "symbol": "O_N–v_Si", "method": "Plane-wave PAW DFT, in a supercell of 160 sites with one k-point away from Γ, Gaussian smearing of 0.01 eV and no symmetry, at 0 K and without vibrations, dispersion or spin–orbit coupling. Each charge starts from its own lowest site, structure and spin, which a search of many sites, rebonded shapes and random moves had found in r²SCAN and HSE06, without strain and with an older build. HSE06 relaxed the atoms to 0.005 eV/Å without strain, and to 0.01 at each strain of the series. DD-r²SCAN and r²SCAN each moved the atoms again, without strain. Each method has its own lattice and elastic constants, and its cutoff's middle is 510 eV in HSE06, 570 eV in DD-r²SCAN and 570 eV in r²SCAN. DD-r²SCAN is a dielectric-dependent global hybrid on r²SCAN, whose 31.1% of exact exchange is the inverse of r²SCAN's optical permittivity. Each relaxed cell was searched for lower electronic states, with an open shell's net spin held. A strained one starts from the unstrained structure and magnetic order, so another form may come lower under strain. Dipoles come from the stress less the perfect supercell's, averaged over the defect's own symmetry. Charged formation energies have Kumagai and Oba's correction, with r²SCAN's static permittivity and its slope in the strain. Their dipoles take the band edge's own slope, in place of the program's estimated offset.", "known_error": "Against measurements, and as a share of their mean size, HSE06 missed the volumes of 12 dopants in Si, Ge, GaAs and diamond by 20% on average, the pressure shifts of 16 levels in Si, Ge, GaAs and InP by 19%, and the traceless dipoles of 6 defects in Si and diamond by 26%, with every clear sign right. Most of those levels' shifts are largely the band's own. No other host was checked, and so no oxide or nitride.", "definitions": "Strain and stress are positive in tension. The conventional cell's a lies along x and its b in the plane of x and y, and tensors are listed as xx, yy, zz, yz, xz and xy. The elastic dipole is minus the formation energy's slope in the strain, with the atoms' chemical potentials fixed. The relaxation volume is that energy's slope in the pressure, where 1 Å³ is 6.24 meV/GPa. It's the crystal's change of volume at a fixed number of sites. An atom's listed neighbours are only its nearest, and may leave out bonds that are over about a tenth longer. So these volumes and the series leave out the new site that a vacancy's atom may take elsewhere, which its formation volume and enthalpy would include. A charged defect's values depend on where its electrons go, and have the Fermi level tied to the valence band's top unless they name the conduction band. Where a strain splits either edge, dipoles and slopes take its mean, while the series takes the highest valence state and the lowest conduction one. Under biaxial strain the crystal is a film on the named plane with a free face, and under uniaxial stress a bar along the named direction with free sides, both by linear elasticity. The values hold only for the printed form and its copies under the host's symmetry. Any form on an unlike site or along an unlike bond wasn't strained, though it can lie close in energy and have slopes of the other sign.", "notes": ["By the search it can also take the charge -3 and -2, at which it wasn't strained.", "All the methods share a supercell and k-point that needn't have the host's symmetry. Where an unpaired electron has nearly equal orbitals to choose from, that can pick one or turn the dipole.", "At a biaxial strain of +2% in HSE06, the charge -1 may have changed its form, as an atom moved 0.35 Å."], "host_crystal": {"space_group": "Cmc2_1", "a_b_c_Å": {"HSE06": [8.887, 5.506, 4.857], "DD-r²SCAN": [8.832, 5.474, 4.829], "r²SCAN": [8.885, 5.501, 4.856]}, "volume_per_atom_Å3": {"HSE06": 11.88, "DD-r²SCAN": 11.67, "r²SCAN": 11.87}, "bulk_modulus_GPa": {"HSE06": 143, "DD-r²SCAN": 147, "r²SCAN": 134}, "elastic_constants_in_HSE06_GPa": {"C11": 337, "C12": 91, "C13": 59, "C22": 260, "C23": 39, "C33": 337, "C44": 143, "C55": 64, "C66": 80}, "band_gap_eV": {"HSE06": 6.59, "DD-r²SCAN": 8.2, "r²SCAN": 5.63}, "gap_under_pressure_meV_per_GPa": {"HSE06": 57.8, "DD-r²SCAN": 63.2, "r²SCAN": 66.4}, "dipole_to_add_per_unit_charge_for_the_conduction_band_in_HSE06_eV": [11.1, 5.8, 9.1, 0.0, 0.0, 0.0]}, "states": [{"charge": 1, "net_spin_μB": 0, "structure_in_HSE06": {"point_group_within_0.1_Å": "1", "in_words": "One N lies between the sites, with 1 N at 1.25 Å and 1 O at 1.30 Å. One O has 2 Si at 1.63 to 1.65 Å, and lies 0.18 Å from a site of N, which in the perfect crystal has 3 neighbours at a mean 1.72 Å. A site of Si, which in the perfect crystal has 4 neighbours at a mean 1.70 Å, is empty, with 1 O at 1.51 Å, 1 N at 1.72 Å and 1 O at 1.89 Å from its middle. A site of N, which in the perfect crystal has 3 neighbours at a mean 1.72 Å, is empty, with 2 Si at 1.51 to 1.56 Å from its middle. The host's other largest moves are O by 0.53 Å.", "nearest_atoms_Å": ["O -0.81 1.25 -1.09", "N 0.73 -0.97 -0.17", "N -0.01 -1.61 -0.96", "O 1.63 -0.20 -0.69", "Si 0.10 -1.48 2.25", "Si -1.02 0.83 2.25", "Si -1.13 1.06 -2.67", "Si -1.08 2.62 -0.21"]}, "Bader_charges_and_volumes_in_HSE06": "N +0.26 e and 9.2 Å³; O -1.68 e and 16.5 Å³; the perfect host's N -2.39 e and 17.4 Å³; the perfect host's O -1.69 e and 17.7 Å³; the perfect host's Si +3.24 e and 3.0 Å³", "elastic_dipole_eV": {"HSE06": [-15.3, -15.3, 1.8, -3.7, 0.8, -2.3], "DD-r²SCAN": [-16.6, -16.4, 1.9, -3.8, 0.7, -2.3], "r²SCAN": [-14.9, -15.3, 1.7, -3.6, 1.0, -2.1]}, "relaxation_volume_Å3": {"HSE06": -10.8, "DD-r²SCAN": -11.4, "r²SCAN": -11.8}, "relaxation_volume_with_the_Fermi_level_at_the_conduction_band_Å3": {"HSE06": -1.5, "DD-r²SCAN": -1.3, "r²SCAN": -1.1}, "slopes_of_the_formation_energy": {"meV_per_%_of_biaxial_strain": {"(0 0 1)": {"HSE06": 311, "DD-r²SCAN": 335, "r²SCAN": 306}}, "meV_per_%_of_strain_under_uniaxial_stress": {"[1 0 0]": {"HSE06": 105, "DD-r²SCAN": 116, "r²SCAN": 104}}}}, {"charge": 0, "net_spin_μB": 1, "structure_in_HSE06": {"point_group_within_0.04_Å": "1", "in_words": "One N lies between the sites, with 1 N at 1.39 Å and 2 Si at 1.85 to 1.94 Å. One Si lies between the sites, with 2 O at 1.66 to 1.78 Å and 3 N at 1.81 to 1.94 Å. One O lies between the sites, with 2 Si at 1.64 to 1.78 Å. A site of Si, which in the perfect crystal has 4 neighbours at a mean 1.70 Å, is empty, with 1 N at 1.83 Å and 1 O at 1.89 Å from its middle. A site of N, which in the perfect crystal has 3 neighbours at a mean 1.72 Å, is empty, with 1 Si at 1.77 Å from its middle. A site of Si, which in the perfect crystal has 4 neighbours at a mean 1.70 Å, is empty, with 1 N at 1.54 Å, 1 N at 1.76 Å and 1 O at 1.79 Å from its middle. In all, the count of empty sites is 4, and that of guests and atoms off their own sites 4. The host's other largest moves are N by 0.48 Å. The largest moments, in μB, are 0.48 on N and 0.31 on N.", "nearest_atoms_Å": ["O 1.18 0.17 -0.50", "O -1.21 1.66 -1.73", "Si 0.23 -1.17 0.18", "N -0.67 -0.28 1.65", "N -0.69 -0.85 2.91", "Si 2.80 0.24 -0.77", "O 1.48 -1.78 1.07", "N -0.99 -2.61 0.62", "Si -1.49 1.38 1.68", "N -0.49 -1.40 -1.47"]}, "Bader_charges_and_volumes_in_HSE06": "N -1.09 e and 14.0 Å³; Si +3.22 e and 3.4 Å³; O -1.66 e and 17.8 Å³", "elastic_dipole_eV": {"HSE06": [-8.2, -4.5, -18.9, 14.4, 7.0, -6.5], "DD-r²SCAN": [-8.9, -5.2, -19.6, 15.3, 7.3, -6.5], "r²SCAN": [-7.6, -4.3, -18.4, 14.3, 7.0, -6.1]}, "relaxation_volume_Å3": {"HSE06": -11.5, "DD-r²SCAN": -11.9, "r²SCAN": -11.5}, "slopes_of_the_formation_energy": {"meV_per_%_of_biaxial_strain": {"(0 0 1)": {"HSE06": 73, "DD-r²SCAN": 88, "r²SCAN": 74}}, "meV_per_%_of_strain_under_uniaxial_stress": {"[1 0 0]": {"HSE06": 41, "DD-r²SCAN": 46, "r²SCAN": 40}}}}, {"charge": -1, "net_spin_μB": 0, "structure_in_HSE06": {"point_group_within_0.1_Å": "1", "in_words": "One N lies between the sites, with 1 N at 1.54 Å and 2 Si at 1.74 to 1.81 Å. One Si lies between the sites, with 2 O at 1.66 to 1.79 Å and 2 N at 1.81 to 1.85 Å. One O has 2 Si at 1.62 to 1.63 Å, and lies 0.17 Å from a site of N, which in the perfect crystal has 3 neighbours at a mean 1.72 Å. A site of Si, which in the perfect crystal has 4 neighbours at a mean 1.70 Å, is empty, with 1 O at 1.44 Å, 1 N at 1.80 Å and 1 O at 1.89 Å from its middle. A site of N, which in the perfect crystal has 3 neighbours at a mean 1.72 Å, is empty, with 1 Si at 1.70 Å from its middle. A site of Si, which in the perfect crystal has 4 neighbours at a mean 1.70 Å, is empty, with 1 N at 1.55 Å, 1 N at 1.75 Å and 1 O at 1.83 Å from its middle. The host's other largest moves are O by 0.73 Å, N by 0.38 Å and O by 0.34 Å.", "nearest_atoms_Å": ["O -0.81 1.74 -1.98", "Si 0.64 -0.99 -0.02", "N -0.20 -0.13 1.34", "O 1.62 0.30 -0.80", "N -0.22 -0.83 2.71", "Si -1.10 1.51 -3.56", "Si -1.06 3.10 -1.12", "O 1.92 -1.70 0.75", "Si -1.06 1.38 1.41", "N -0.60 -2.54 0.39", "N -0.08 -1.29 -1.71"]}, "Bader_charges_and_volumes_in_HSE06": "N -1.52 e and 15.3 Å³; Si +3.22 e and 3.3 Å³; O -1.68 e and 16.8 Å³", "elastic_dipole_eV": {"HSE06": [-0.4, -5.6, -18.6, 13.0, 6.0, -5.4], "DD-r²SCAN": [-0.4, -5.7, -19.3, 13.7, 6.2, -5.3], "r²SCAN": [0.4, -4.3, -17.6, 13.0, 5.8, -4.9]}, "relaxation_volume_Å3": {"HSE06": -9.6, "DD-r²SCAN": -9.6, "r²SCAN": -8.7}, "relaxation_volume_with_the_Fermi_level_at_the_conduction_band_Å3": {"HSE06": -18.9, "DD-r²SCAN": -19.7, "r²SCAN": -19.4}, "slopes_of_the_formation_energy": {"meV_per_%_of_biaxial_strain": {"(0 0 1)": {"HSE06": 6, "DD-r²SCAN": 9, "r²SCAN": -4}}, "meV_per_%_of_strain_under_uniaxial_stress": {"[1 0 0]": {"HSE06": -39, "DD-r²SCAN": -40, "r²SCAN": -39}}}}], "levels": [{"transition": "(+1/0)", "above_the_valence_band_eV": {"HSE06": 1.33, "DD-r²SCAN": 1.93, "r²SCAN": 0.57}, "growth_of_its_distance_from_the_valence_band_meV_per_GPa": {"HSE06": -4, "DD-r²SCAN": -3, "r²SCAN": 2}, "growth_of_its_distance_from_the_conduction_band_meV_per_GPa": {"HSE06": 62, "DD-r²SCAN": 66, "r²SCAN": 65}}, {"transition": "(0/-1)", "above_the_valence_band_eV": {"HSE06": 1.97, "DD-r²SCAN": 2.85, "r²SCAN": 1.36}, "growth_of_its_distance_from_the_valence_band_meV_per_GPa": {"HSE06": 11, "DD-r²SCAN": 14, "r²SCAN": 17}, "growth_of_its_distance_from_the_conduction_band_meV_per_GPa": {"HSE06": 46, "DD-r²SCAN": 49, "r²SCAN": 49}}], "agreement_of_the_methods": "Each of the defect's volumes and slopes has 3 methods. Of the 15 that aren't close to zero, they differ on the sign of 2 (the biaxial slope for the charge -1 on (0 0 1) and the shift of (+1/0) from the valence band), and their range is a median 9% of the largest size. They agree on the order of the charges' volumes.", "series_in_HSE06": {"hydrostatic_pressure": {"volume_change_%": [-1.5, 0.0, 1.5], "pressure_GPa": [2.08, 0.0, -2.21], "band_gap_eV": [6.716, 6.587, 6.467], "charge_+1": {"change_in_formation_energy_meV": [-150, 0, 134], "the_same_at_the_conduction_band_meV": [-21, 0, 13], "mean_distance_from_O_to_its_2_nearest_Si_Å": [1.634, 1.636, 1.639], "mean_distance_from_an_empty_site_of_Si_to_its_neighbours_less_any_that_has_left_its_site_Å": [1.689, 1.706, 1.724]}, "charge_0": {"change_in_formation_energy_meV": [-155, 0, 150], "mean_distance_from_O_to_its_2_nearest_Si_Å": [1.702, 1.706, 1.711], "mean_distance_from_an_empty_site_of_Si_to_its_neighbours_less_any_that_has_left_its_site_Å": [1.768, 1.778, 1.791]}, "charge_-1": {"change_in_formation_energy_meV": [-126, 0, 131], "mean_distance_from_O_to_its_2_nearest_Si_Å": [1.621, 1.624, 1.627], "mean_distance_from_an_empty_site_of_Si_to_its_neighbours_less_any_that_has_left_its_site_Å": [1.698, 1.712, 1.727]}, "(+1/0)_above_the_valence_band_eV": [1.323, 1.329, 1.344], "(0/-1)_above_the_valence_band_eV": [2.003, 1.974, 1.956]}, "biaxial_strain_on_(0 0 1)": {"strain_%": [-2.0, -1.0, 0.0, 1.0, 2.0], "stress_GPa": [-6.86, -3.59, 0.0, 3.87, 7.85], "volume_change_per_unit_strain": 1.71, "band_gap_eV": [6.892, 6.735, 6.587, 6.447, 6.306], "rise_of_the_valence_top_beyond_its_mean_slope_meV": [-27, -7, 0, -6, -22], "charge_+1": {"change_in_formation_energy_meV": [-692, -331, 0, 281, 499], "the_same_at_the_conduction_band_meV": [-387, -183, 0, 141, 217], "mean_distance_from_O_to_its_2_nearest_Si_Å": [1.631, 1.634, 1.636, 1.639, 1.641], "mean_distance_from_an_empty_site_of_Si_to_its_neighbours_less_any_that_has_left_its_site_Å": [1.665, 1.684, 1.706, 1.731, 1.758]}, "charge_0": {"change_in_formation_energy_meV": [-210, -91, 0, 49, 42], "mean_distance_from_O_to_its_2_nearest_Si_Å": [1.692, 1.699, 1.706, 1.714, 1.721], "mean_distance_from_an_empty_site_of_Si_to_its_neighbours_less_any_that_has_left_its_site_Å": [1.756, 1.765, 1.778, 1.795, 1.815]}, "charge_-1": {"change_in_formation_energy_meV": [-36, -14, 0, -9, -115], "mean_distance_from_O_to_its_2_nearest_Si_Å": [1.62, 1.622, 1.624, 1.626, 1.631], "mean_distance_from_an_empty_site_of_Si_to_its_neighbours_less_any_that_has_left_its_site_Å": [1.681, 1.695, 1.712, 1.732, 1.772]}, "(+1/0)_above_the_valence_band_eV": [1.81, 1.568, 1.329, 1.096, 0.871], "(0/-1)_above_the_valence_band_eV": [2.148, 2.051, 1.974, 1.916, 1.817]}, "uniaxial_stress_along_[1 0 0]": {"strain_%": [-1.0, 0.0, 1.0], "stress_GPa": [-2.97, 0.0, 3.0], "volume_change_per_unit_strain": 0.53, "band_gap_eV": [6.659, 6.587, 6.501], "charge_+1": {"change_in_formation_energy_meV": [-111, 0, 98], "the_same_at_the_conduction_band_meV": [-40, 0, 12], "mean_distance_from_O_to_its_2_nearest_Si_Å": [1.636, 1.636, 1.637], "mean_distance_from_an_empty_site_of_Si_to_its_neighbours_less_any_that_has_left_its_site_Å": [1.697, 1.706, 1.715]}, "charge_0": {"change_in_formation_energy_meV": [-51, 0, 32], "mean_distance_from_O_to_its_2_nearest_Si_Å": [1.702, 1.706, 1.711], "mean_distance_from_an_empty_site_of_Si_to_its_neighbours_less_any_that_has_left_its_site_Å": [1.775, 1.778, 1.782]}, "charge_-1": {"change_in_formation_energy_meV": [30, 0, -49], "mean_distance_from_O_to_its_2_nearest_Si_Å": [1.623, 1.624, 1.624], "mean_distance_from_an_empty_site_of_Si_to_its_neighbours_less_any_that_has_left_its_site_Å": [1.706, 1.712, 1.719]}, "(+1/0)_above_the_valence_band_eV": [1.388, 1.329, 1.262], "(0/-1)_above_the_valence_band_eV": [2.056, 1.974, 1.893]}}, "run_times": ["HSE06 relaxation and search for lower states of the perfect supercell, in the DFT code (160 atoms): 24 s on one H200.", "HSE06 relaxation and search for lower states, in the DFT code, 3 runs (159 atoms): 1,243 to 3,261 s each on 8 vCPUs (AMD EPYC, Intel Xeon).", "HSE06 relaxations and searches for lower states under strain of the perfect supercell, in the DFT code, 3 runs (160 atoms): 44 to 80 s each on one H200.", "HSE06 relaxations and searches for lower states under strain, in the DFT code, 3 runs (159 atoms): 12,686 to 21,104 s each on 8 vCPUs (Intel Xeon).", "DD-r²SCAN relaxation and search for lower states of the perfect supercell, in the DFT code (160 atoms): 47 s on one H200.", "DD-r²SCAN relaxation and search for lower states, in the DFT code, 3 runs (159 atoms): 1,837 to 2,999 s each on 16 vCPUs (Intel Xeon).", "r²SCAN relaxation and search for lower states of the perfect supercell, in the DFT code (160 atoms): 101 s on 8 vCPUs (AMD EPYC).", "r²SCAN relaxation and search for lower states, in the DFT code, 3 runs (159 atoms): 298 to 503 s each on 8 vCPUs (Intel Xeon)."]}